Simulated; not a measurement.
{"material": "P6/mmm TiB₂(10-11) on I-4 InPS₄(100)", "family": "metals on semiconductors and insulators", "design": {"substrate": "InPS4", "film": "TiB2", "fit": 1}, "method": "One abrupt interface between two stoichiometric slabs in vacuum, at 0 K, with the film strained to the substrate. Indices are on the axes of each space group's standard setting. Each crystal was relaxed beforehand in r²SCAN+rVV10 in VASP. The learned potential PET-MAD ranked its faces and endings, and with D3 chose the arrangement, and but for magnetic metals and some other magnets set the film's thinning and inner displacements and each slab's far face, which DFT holds as they are. r²SCAN+rVV10 in our DFT code (PAW, 480 eV, dipole correction) relaxed up to 6 Å on each side of the interface, and the same atoms of each slab alone, for up to three pairs of endings. The values are those of the pair with the highest work of separation less the cost of its two cuts, which is the potential's less what the bare slabs gain in DFT. Band edges are those of the unstrained bulk crystals in HSE06, plus any spin–orbit shift from r²SCAN in VASP, lined up by the atoms' potentials in each slab's middle, and followed to the interface along any field there.", "check_against_measurements": {"summary": "The barriers were compared with published measurements on 249 pairs, whatever face was measured and with a pair's two barriers related by its measured gap, and were 0.45 eV off for electrons and 0.53 for holes (root mean square), with the largest misses on wide gaps. Their differences between two substrates under one metal beat predicting none, though for electrons only narrowly without the gaps of over 5 eV, but those between two metals on one substrate didn't: they were 0.44 eV off against 0.38, though 70% of those measured at 0.2 eV or more had the right sign. The works were compared with those of 62 pairs, mostly from liquid drops on ceramics or glass and then raised by 28% (the median by which the solid metals' calculated surface energies exceed their liquids' measured surface tensions), and were 0.76 J/m² too high on average, most of all on nitrides, SiC and diamond, and their differences were worse than predicting none (1.04 against 0.54 J/m²). The dipole is unchecked. Where two metals' barriers were calculated to differ by 0.65 eV or more, the measured difference was typically a third of that, so a ranking of metals is the calculation's, and may not hold in real contacts. The 25 electron barriers that were calculated at 0.6 eV or less, with 1.5 eV or more for holes, were 0.5 eV too low on average. About a fifth of the library was added after this comparison: most of its magnets, ordered alloys and semimetals, every crystal of over 24 atoms, and those with Pr, Nd or a noble gas. Eleven electron barriers with those metals, seven of them Cr's, were then 0.77 eV off, or 0.43 without Cr on BN, which was 2.2 eV too low. Three more were stopped unfinished.", "properties": {"electron barrier": {"bar": "missed, with an error in a change of substrate of 0.63 eV, against a bar of 0.40 and 1.31 for predicting no change", "least_change_taken_as_resolved": "0.65 eV"}, "hole barrier": {"bar": "missed, with an error in a change of substrate of 0.80 eV, against a bar of 0.40 and 1.71 for predicting no change", "least_change_taken_as_resolved": "0.8 eV"}}, "failed": {"a barrier's change between two metals on one substrate": "an error of 0.44 eV, against a bar of 0.40 and 0.38 for predicting no change", "work of separation": "an error in a change of 1.04 J/m², against a bar of 0.45 and 0.54 for predicting no change"}}, "known_limit": "Against measurements of liquid metals on crystals with a gap, this method's works of separation did worse than predicting no change. They are those of ideal, clean faces, and can be many times the measured ones, above all on diamond, SiC and nitrides. Our DFT code often warns that a k-mesh, which is shifted off Γ, lacks the crystal's symmetry. For 107 bulk crystals with that warning, the HSE06 gaps were within 0.1 eV of VASP's. Its effect on the slabs is untested.", "warnings": ["Nothing tests how far the two crystals would react in time, or whether this interface could be grown. Other faces, endings or oxygen contents can give very different values."], "caution": "Some of these results are doubtful; see the notes after them.", "substrate": {"formula": "InPS4", "space_group": "I-4", "lattice_lengths_A": [5.637, 5.637, 9.058], "face": "(100)", "cells_in_the_ending": 1, "outer_planes_before_relaxing": "S₂, InP at 1.3 Å, S₂ at 2.6 Å, S₂ at 2.9 Å (the cut goes through a plane of S₃, and leaves it partly filled, with S₂)", "on_the_relaxed_bare_face": "each element's outermost atom lies at a depth of 0.0 Å for S, 1.2 Å for P and 2.0 Å for In", "hse06_gap_eV": 3.47, "r2scan_rvv10_gap_without_spin_orbit_coupling_eV": 2.81, "spin_orbit_coupling_included": true, "bare_ionisation_energy_eV": 7.36, "bare_electron_affinity_eV": 3.89}, "film": {"formula": "TiB2", "space_group": "P6/mmm", "lattice_lengths_A": [3.026, 3.026, 3.219], "face": "(10-11)", "cells_in_the_ending": 1, "outer_planes_before_relaxing": "B, Ti at 0.3 Å, B at 0.7 Å, B at 2.0 Å", "on_the_relaxed_bare_face": "each element's outermost atom lies at a depth of 0.0 Å for B and 0.3 Å for Ti", "note": "The lattice lengths are the unstrained crystal's, and the bare levels the strained film's.", "bare_work_function_eV": 4.62}, "fit": "8 cells of TiB₂(10-11) on 2 of InPS₄(100), with [2-1-1-3] along [001], in 102.1 Å² and 228 atoms; the film is strained by +2.9% and −1.3% in the plane and +0.0% along its normal", "values": {"electron_barrier_eV": 1.66, "hole_barrier_eV": 1.8, "work_of_separation_J_per_m2": 1.45, "shortest_distance_across_A": 1.84, "interface_dipole_eV": -0.94}, "standard_errors": {}, "definitions": {"electron_barrier_eV": "The substrate's conduction edge less the Fermi level.", "hole_barrier_eV": "The Fermi level less the substrate's valence edge.", "work_of_separation_J_per_m2": "The energy to part the interface into two relaxed slabs, with the film still strained.", "shortest_distance_across_A": "The shortest distance between an atom of the substrate and one of the film.", "interface_dipole_eV": "How far joining raises the film's levels against the substrate's, from where a common vacuum level puts them."}, "search": ["the learned potential PET-MAD, with D3's dispersion, relaxed 32 placings, and has a work of separation of 1.77 J/m² for this one", "InPS₄ ends, before relaxing and in one cell of its face, in S₂, InP at 1.3 Å, S₂ at 2.6 Å, S₂ at 2.9 Å (the cut goes through a plane of S₃, and leaves it partly filled, with S₂)", "TiB₂ ends, before relaxing and in one cell of its face, in B, Ti at 0.3 Å, B at 0.7 Å, B at 2.0 Å"], "other_endings": [], "bonding": "shortest distance across 1.84 Å (B–S, the film's atom first); contacts within 1.17 times their covalent radii and 0.7 Å of both atoms' shortest: B–S 3.9 per nm² at 1.84–1.96 Å, Ti–S 4.9 per nm² at 2.37–2.59 Å, B–In 1.0 per nm² at 2.40 Å, Ti–P 1.0 per nm² at 2.60 Å, Ti–In 2.0 per nm² at 2.91–3.28 Å", "structure": {"cell_A": [[0.0, 9.058, 0.0], [-11.275, 0.0, 0.0], [0.0, 0.0, 44.8]], "symbols": "S S In P S S S S In P S S S S In P S S S S In P S S S S In P S S S S In P S S S S In P S S S S In P S S S S In P S S S S In P S S S S In P S S S S In P S S S S In P S S S S In P S S B Ti B B Ti B B Ti B B Ti B B Ti B B Ti B B Ti B B Ti B B Ti B B Ti B B Ti B B Ti B B Ti B B Ti B B Ti B B Ti B B Ti B B Ti B B Ti B B Ti B B Ti B B Ti B B Ti B B Ti B B Ti B B Ti B B Ti B B Ti B B Ti B B Ti B B Ti B B Ti B B Ti B B Ti B B Ti B B Ti B B Ti B B Ti B B Ti B B Ti B B Ti B B Ti B B Ti B B Ti B B Ti B B Ti B B Ti B B Ti B", "substrate_atoms": 84, "positions_from_the_learned_potential_A": [[-1.84, 7.94, 6.65], [-4.3, 5.67, 6.81], [-6.09, 8.21, 8.66], [-3.05, 6.72, 7.81], [-1.56, 5.72, 8.97], [-3.82, 7.91, 9.37], [-4.57, 3.35, 9.47], [-1.4, 1.2, 9.73], [-2.82, 4.53, 10.81], [-5.65, 2.24, 10.81], [-4.31, 1.14, 11.88], [-1.09, 3.34, 12.16], [-1.73, 7.87, 12.29], [-4.17, 5.71, 12.54], [-5.64, 0.0, 13.63], [-2.82, 6.79, 13.63], [-1.47, 5.71, 14.73], [-3.91, 7.87, 14.98], [-4.55, 3.34, 15.1], [-1.35, 1.18, 15.36], [-2.82, 4.53, 16.45], [-5.64, 2.26, 16.45], [-4.29, 1.18, 17.54], [-1.09, 3.34, 17.8], [-1.73, 7.87, 17.92], [-4.17, 5.71, 18.18], [-5.64, 0.0, 19.27], [-2.82, 6.79, 19.27], [-1.47, 5.71, 20.36], [-3.9, 7.89, 20.62], [-4.61, 3.16, 20.74], [-1.3, 1.29, 20.94], [-2.89, 4.43, 21.92], [-5.67, 2.14, 22.16], [-4.5, 1.13, 23.48], [-1.22, 3.31, 23.42], [-1.33, 7.92, 23.45], [-4.03, 5.8, 23.67], [-6.49, 0.83, 25.2], [-2.48, 6.73, 24.55], [-1.25, 5.38, 25.72], [-3.36, 8.17, 25.98], [-7.48, 7.94, 6.65], [-9.93, 5.67, 6.81], [-0.46, 8.21, 8.66], [-8.69, 6.72, 7.81], [-7.2, 5.72, 8.97], [-9.46, 7.91, 9.37], [-10.21, 3.35, 9.47], [-7.04, 1.2, 9.73], [-8.46, 4.53, 10.81], [-0.01, 2.24, 10.81], [-9.94, 1.14, 11.88], [-6.73, 3.34, 12.16], [-7.37, 7.87, 12.29], [-9.8, 5.71, 12.54], [0.0, 0.0, 13.63], [-8.46, 6.79, 13.63], [-7.11, 5.71, 14.73], [-9.55, 7.87, 14.98], [-10.18, 3.34, 15.1], [-6.99, 1.18, 15.36], [-8.46, 4.53, 16.45], [0.0, 2.26, 16.45], [-9.93, 1.18, 17.54], [-6.73, 3.34, 17.8], [-7.37, 7.87, 17.92], [-9.8, 5.71, 18.18], [0.0, 0.0, 19.27], [-8.46, 6.79, 19.27], [-7.11, 5.71, 20.36], [-9.57, 7.85, 20.64], [-10.19, 3.57, 20.85], [-7.01, 1.04, 21.08], [-8.46, 4.77, 22.21], [-11.24, 2.34, 22.08], [-10.07, 1.28, 23.34], [-6.78, 3.32, 23.41], [-7.07, 7.77, 23.88], [-9.46, 5.53, 24.34], [-0.71, 0.96, 25.07], [-8.24, 6.92, 25.33], [-6.2, 4.91, 26.03], [-9.86, 8.42, 25.78], [-4.07, 6.72, 38.15], [-6.05, 5.68, 37.85], [-5.26, 7.88, 37.69], [-4.89, 8.93, 36.22], [-4.09, 6.65, 35.85], [-3.29, 8.89, 35.55], [-5.74, 6.54, 34.17], [-4.93, 8.79, 33.85], [-4.13, 6.5, 33.51], [-3.76, 7.56, 32.16], [-5.78, 6.4, 31.82], [-4.98, 8.65, 31.5], [-4.62, 5.17, 30.14], [-3.81, 7.43, 29.82], [-5.83, 6.26, 29.44], [-5.46, 7.33, 28.07], [-4.65, 4.98, 27.82], [-3.86, 7.22, 27.5], [-6.89, 7.85, 38.15], [-8.87, 6.81, 37.85], [-8.07, 9.01, 37.69], [-7.71, 1.0, 36.22], [-6.91, 7.78, 35.85], [-6.1, 0.97, 35.55], [-8.56, 7.67, 34.17], [-7.75, 0.86, 33.85], [-6.95, 7.63, 33.51], [-6.58, 8.69, 32.16], [-8.6, 7.53, 31.83], [-7.8, 0.73, 31.49], [-7.42, 6.29, 30.13], [-6.62, 8.55, 29.84], [-8.64, 7.39, 29.47], [-8.23, 8.45, 28.12], [-7.49, 6.17, 27.71], [-6.64, 8.43, 27.55], [-4.07, 2.19, 38.15], [-6.05, 1.15, 37.85], [-5.26, 3.35, 37.69], [-4.89, 4.4, 36.22], [-4.09, 2.12, 35.85], [-3.29, 4.36, 35.55], [-5.74, 2.01, 34.17], [-4.93, 4.26, 33.85], [-4.13, 1.97, 33.51], [-3.76, 3.03, 32.16], [-5.78, 1.88, 31.83], [-4.98, 4.12, 31.5], [-4.6, 0.65, 30.13], [-3.8, 2.88, 29.83], [-5.82, 1.75, 29.47], [-5.45, 2.76, 28.04], [-4.68, 0.52, 27.84], [-3.83, 2.79, 27.51], [-9.71, 8.98, 38.15], [-0.41, 7.94, 37.85], [-10.89, 1.09, 37.69], [-10.53, 2.13, 36.22], [-9.72, 8.91, 35.85], [-8.92, 2.1, 35.55], [-0.1, 8.8, 34.17], [-10.57, 1.99, 33.85], [-9.77, 8.77, 33.51], [-9.4, 0.76, 32.16], [-0.14, 8.67, 31.83], [-10.62, 1.85, 31.49], [-10.24, 7.44, 30.14], [-9.44, 0.61, 29.79], [-0.18, 8.53, 29.46], [-11.08, 0.54, 28.09], [-10.28, 7.26, 27.84], [-9.47, 0.41, 27.36], [-6.89, 3.32, 38.15], [-8.87, 2.28, 37.85], [-8.07, 4.49, 37.69], [-7.71, 5.53, 36.22], [-6.91, 3.25, 35.85], [-6.1, 5.49, 35.55], [-8.56, 3.14, 34.17], [-7.75, 5.39, 33.85], [-6.95, 3.1, 33.51], [-6.58, 4.16, 32.16], [-8.6, 3.0, 31.82], [-7.79, 5.25, 31.49], [-7.43, 1.78, 30.13], [-6.63, 4.02, 29.8], [-8.65, 2.86, 29.44], [-8.3, 3.9, 28.0], [-7.45, 1.58, 27.81], [-6.68, 3.81, 27.42], [-1.25, 1.06, 38.15], [-3.23, 0.02, 37.85], [-2.44, 2.22, 37.69], [-2.07, 3.27, 36.22], [-1.27, 0.99, 35.85], [-0.47, 3.23, 35.55], [-2.92, 0.88, 34.17], [-2.12, 3.13, 33.85], [-1.32, 0.84, 33.51], [-0.94, 1.9, 32.16], [-2.96, 0.74, 31.82], [-2.16, 2.99, 31.49], [-1.79, 8.58, 30.14], [-0.98, 1.75, 29.78], [-3.0, 0.62, 29.45], [-2.64, 1.67, 27.99], [-1.84, 8.45, 27.85], [-1.01, 1.6, 27.36], [-9.71, 4.46, 38.15], [-0.41, 3.41, 37.85], [-10.89, 5.62, 37.69], [-10.53, 6.66, 36.22], [-9.72, 4.38, 35.85], [-8.92, 6.63, 35.55], [-0.1, 4.27, 34.17], [-10.57, 6.52, 33.85], [-9.77, 4.24, 33.51], [-9.4, 5.29, 32.16], [-0.15, 4.14, 31.82], [-10.62, 6.38, 31.5], [-10.24, 2.91, 30.13], [-9.44, 5.14, 29.84], [-0.2, 3.99, 29.45], [-11.08, 5.05, 28.07], [-10.3, 2.77, 27.83], [-9.48, 5.04, 27.54], [-1.25, 5.59, 38.15], [-3.23, 4.55, 37.85], [-2.44, 6.75, 37.69], [-2.07, 7.79, 36.22], [-1.27, 5.52, 35.85], [-0.47, 7.76, 35.55], [-2.92, 5.41, 34.17], [-2.12, 7.65, 33.85], [-1.32, 5.37, 33.51], [-0.94, 6.42, 32.16], [-2.96, 5.27, 31.83], [-2.16, 7.52, 31.5], [-1.79, 4.04, 30.13], [-0.99, 6.28, 29.81], [-3.01, 5.14, 29.49], [-2.65, 6.19, 28.15], [-1.88, 3.91, 27.75], [-1.06, 6.16, 27.43]], "relaxed_positions_A": [[-1.84, 7.94, 6.65], [-4.3, 5.67, 6.81], [-6.09, 8.21, 8.66], [-3.05, 6.72, 7.81], [-1.56, 5.72, 8.97], [-3.82, 7.91, 9.37], [-4.57, 3.35, 9.47], [-1.4, 1.2, 9.73], [-2.82, 4.53, 10.81], [-5.65, 2.24, 10.81], [-4.31, 1.14, 11.88], [-1.09, 3.34, 12.16], [-1.73, 7.87, 12.29], [-4.17, 5.71, 12.54], [-5.64, 0.0, 13.63], [-2.82, 6.79, 13.63], [-1.47, 5.71, 14.73], [-3.91, 7.87, 14.98], [-4.55, 3.34, 15.1], [-1.35, 1.18, 15.36], [-2.82, 4.53, 16.45], [-5.64, 2.26, 16.45], [-4.29, 1.18, 17.54], [-1.09, 3.34, 17.8], [-1.73, 7.87, 17.92], [-4.17, 5.71, 18.18], [-5.64, 0.0, 19.27], [-2.82, 6.79, 19.27], [-1.47, 5.71, 20.36], [-3.9, 7.89, 20.62], [-4.59, 3.19, 20.68], [-1.3, 1.3, 20.92], [-2.9, 4.45, 21.94], [-5.66, 2.16, 22.1], [-4.5, 1.11, 23.39], [-1.2, 3.34, 23.39], [-1.33, 7.91, 23.44], [-4.06, 5.82, 23.65], [-6.5, 0.88, 25.15], [-2.49, 6.74, 24.54], [-1.3, 5.38, 25.71], [-3.38, 8.2, 25.99], [-7.48, 7.94, 6.65], [-9.93, 5.67, 6.81], [-0.46, 8.21, 8.66], [-8.69, 6.72, 7.81], [-7.2, 5.72, 8.97], [-9.46, 7.91, 9.37], [-10.21, 3.35, 9.47], [-7.04, 1.2, 9.73], [-8.46, 4.53, 10.81], [-0.01, 2.24, 10.81], [-9.94, 1.14, 11.88], [-6.73, 3.34, 12.16], [-7.37, 7.87, 12.29], [-9.8, 5.71, 12.54], [0.0, 0.0, 13.63], [-8.46, 6.79, 13.63], [-7.11, 5.71, 14.73], [-9.55, 7.87, 14.98], [-10.18, 3.34, 15.1], [-6.99, 1.18, 15.36], [-8.46, 4.53, 16.45], [0.0, 2.26, 16.45], [-9.93, 1.18, 17.54], [-6.73, 3.34, 17.8], [-7.37, 7.87, 17.92], [-9.8, 5.71, 18.18], [0.0, 0.0, 19.27], [-8.46, 6.79, 19.27], [-7.11, 5.71, 20.36], [-9.57, 7.85, 20.64], [-10.16, 3.54, 20.82], [-7.03, 1.09, 21.01], [-8.48, 4.78, 22.23], [-11.22, 2.34, 22.07], [-10.08, 1.27, 23.33], [-6.76, 3.33, 23.37], [-7.13, 7.77, 23.9], [-9.47, 5.49, 24.38], [-0.78, 0.97, 25.07], [-8.28, 6.92, 25.36], [-6.21, 4.9, 26.02], [-9.92, 8.39, 25.79], [-4.07, 6.73, 38.17], [-6.05, 5.68, 37.87], [-5.26, 7.89, 37.71], [-4.89, 8.93, 36.24], [-4.09, 6.65, 35.87], [-3.29, 8.9, 35.57], [-5.74, 6.54, 34.19], [-4.94, 8.79, 33.87], [-4.13, 6.51, 33.53], [-3.76, 7.56, 32.18], [-5.78, 6.4, 31.83], [-4.98, 8.65, 31.51], [-4.61, 5.16, 30.14], [-3.81, 7.42, 29.82], [-5.83, 6.24, 29.43], [-5.47, 7.33, 28.08], [-4.64, 4.97, 27.81], [-3.86, 7.22, 27.5], [-6.89, 7.86, 38.17], [-8.87, 6.82, 37.87], [-8.07, 9.02, 37.71], [-7.71, 1.01, 36.24], [-6.91, 7.79, 35.87], [-6.11, 0.97, 35.57], [-8.56, 7.68, 34.19], [-7.75, 0.87, 33.87], [-6.95, 7.64, 33.53], [-6.58, 8.69, 32.18], [-8.6, 7.53, 31.85], [-7.8, 0.72, 31.51], [-7.43, 6.29, 30.14], [-6.63, 8.54, 29.86], [-8.64, 7.38, 29.48], [-8.23, 8.45, 28.15], [-7.5, 6.17, 27.73], [-6.65, 8.43, 27.56], [-4.07, 2.2, 38.17], [-6.05, 1.15, 37.87], [-5.26, 3.36, 37.71], [-4.89, 4.4, 36.24], [-4.09, 2.12, 35.87], [-3.29, 4.37, 35.57], [-5.74, 2.02, 34.19], [-4.94, 4.26, 33.87], [-4.13, 1.98, 33.53], [-3.76, 3.03, 32.18], [-5.78, 1.87, 31.84], [-4.98, 4.12, 31.51], [-4.6, 0.65, 30.15], [-3.81, 2.88, 29.84], [-5.83, 1.74, 29.47], [-5.44, 2.75, 28.06], [-4.68, 0.51, 27.86], [-3.83, 2.8, 27.53], [-9.71, 8.99, 38.17], [-0.41, 7.95, 37.87], [-10.89, 1.09, 37.71], [-10.53, 2.14, 36.24], [-9.72, 8.92, 35.87], [-8.92, 2.1, 35.57], [-0.1, 8.81, 34.19], [-10.57, 2.0, 33.87], [-9.77, 8.77, 33.53], [-9.4, 0.77, 32.18], [-0.14, 8.67, 31.84], [-10.62, 1.85, 31.5], [-10.24, 7.43, 30.15], [-9.45, 0.61, 29.79], [-0.18, 8.52, 29.48], [-11.08, 0.53, 28.11], [-10.29, 7.25, 27.86], [-9.47, 0.39, 27.37], [-6.89, 3.33, 38.17], [-8.87, 2.29, 37.87], [-8.07, 4.49, 37.71], [-7.71, 5.54, 36.24], [-6.91, 3.26, 35.87], [-6.11, 5.5, 35.57], [-8.56, 3.15, 34.19], [-7.75, 5.39, 33.87], [-6.95, 3.11, 33.53], [-6.58, 4.17, 32.18], [-8.6, 3.0, 31.84], [-7.79, 5.25, 31.51], [-7.43, 1.77, 30.14], [-6.63, 4.01, 29.79], [-8.65, 2.85, 29.45], [-8.29, 3.89, 28.03], [-7.46, 1.57, 27.82], [-6.69, 3.8, 27.41], [-1.25, 1.06, 38.17], [-3.23, 0.02, 37.87], [-2.44, 2.23, 37.71], [-2.07, 3.27, 36.24], [-1.27, 0.99, 35.87], [-0.47, 3.24, 35.57], [-2.92, 0.88, 34.19], [-2.12, 3.13, 33.87], [-1.32, 0.85, 33.53], [-0.94, 1.9, 32.18], [-2.96, 0.74, 31.84], [-2.16, 2.99, 31.51], [-1.79, 8.57, 30.15], [-0.99, 1.74, 29.8], [-3.0, 0.61, 29.45], [-2.63, 1.67, 28.01], [-1.84, 8.44, 27.86], [-1.0, 1.59, 27.38], [-9.71, 4.46, 38.17], [-0.41, 3.42, 37.87], [-10.89, 5.62, 37.71], [-10.53, 6.67, 36.24], [-9.72, 4.39, 35.87], [-8.92, 6.63, 35.57], [-0.1, 4.28, 34.19], [-10.57, 6.53, 33.87], [-9.77, 4.24, 33.53], [-9.4, 5.3, 32.18], [-0.15, 4.14, 31.84], [-10.62, 6.38, 31.51], [-10.24, 2.9, 30.14], [-9.45, 5.13, 29.85], [-0.19, 3.98, 29.44], [-11.07, 5.04, 28.07], [-10.29, 2.74, 27.83], [-9.48, 5.03, 27.56], [-1.25, 5.59, 38.17], [-3.23, 4.55, 37.87], [-2.44, 6.75, 37.71], [-2.07, 7.8, 36.24], [-1.27, 5.52, 35.87], [-0.47, 7.76, 35.57], [-2.92, 5.41, 34.19], [-2.12, 7.66, 33.87], [-1.32, 5.37, 33.53], [-0.94, 6.43, 32.18], [-2.96, 5.27, 31.84], [-2.16, 7.52, 31.51], [-1.79, 4.03, 30.13], [-1.0, 6.27, 29.81], [-3.0, 5.12, 29.48], [-2.65, 6.18, 28.15], [-1.89, 3.91, 27.76], [-1.06, 6.15, 27.43]], "largest_force_eV_per_A": 0.018}, "notes_on_the_results": {"warnings": ["InPS₄'s bare levels, and so the dipole, are those of its partly filled plane, and may be far from a real surface's. So may the line-up, where the crystals hardly bond.", "The joined cell has rearranged, moving an atom of In in InPS₄ by 1.3 Å, and another search could end elsewhere.", "The crystals have begun to react or mix, and the values include that. These atoms have lost at least half of their shortest bonds to their own crystal, and are bonded to the other: 1 S of InPS₄ (from P to B)."]}, "run_times": ["structure search with the learned potential PET-MAD and D3 (228 atoms): 454 s on 16 vCPUs (AMD EPYC).", "r²SCAN+rVV10 potentials and edges of a bulk crystal in our DFT code (6 atoms): 9 s on 16 vCPUs (AMD EPYC).", "HSE06 band edges of a bulk crystal in our DFT code (6 atoms): 31 s on 16 vCPUs (Intel Xeon).", "r²SCAN+rVV10 relaxation of a slab in our DFT code, 3 runs (84 to 228 atoms): 88 to 376 s each on 16 vCPUs (AMD EPYC, Intel Xeon).", "r²SCAN+rVV10 single point of a slab in our DFT code (228 atoms): 431 s on 60 vCPUs (Intel Xeon).", "r²SCAN+rVV10 single point of a slab in our DFT code, 2 runs (84 to 144 atoms): 68 to 115 s each on 16 vCPUs (Intel Xeon)."]}